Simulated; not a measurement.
{"formula": "La2CoGa10", "space_group": "I4/mmm", "property": "Bader charges", "method": {"name": "r²SCAN, with Bader's analysis of the density", "program": "our DFT code", "known_error": "In our tests on over 100 crystals, our DFT code's and VASP's mean charges of an element differed by 0.01 e in the median, and by about 0.3 e at most, in perchlorates, where our DFT code's match a calculation with all the electrons."}, "notes": ["Sites are numbered by element in the order of the structure's list, and are given only where an element's atoms differ by 0.05 e or more.", "A Bader charge is not an oxidation state: in a salt it's usually smaller, and in an alloy it also counts how the atoms share the space.", "Our own script averages the atoms' charges, and gives any maximum of the density on a bond between two like atoms of a non-metal or metalloid to those atoms.", "Electrons between the atoms, as in an electride, count as an atom's unless the density has a maximum there."], "structure": {"cell": {"a": 4.297, "c": 26.549}, "sites": [["La", "4e", 0, 0, 0.1413], ["Co", "2a", 0, 0, 0], ["Ga", "4d", 0, 0.5, 0.25], ["Ga", "4e", 0, 0, 0.304], ["Ga", "4e", 0, 0, 0.3961], ["Ga", "8g", 0, 0.5, 0.0472]], "relaxed_in": "r²SCAN", "starting_structure": "a guess, made by putting other elements into another crystal's structure, and relaxing or resizing it with learned potentials"}, "values": {"mean_charges_e": {"La": 1.43, "Co": -0.54, "Ga": -0.23}, "charges_of_unlike_sites_e": {"Ga1": -0.18, "Ga2": -0.43, "Ga3": -0.57, "Ga4": 0.01}, "mean_basin_volumes_Å3": {"La": 22.9, "Co": 14.7, "Ga": 18.5}}, "ground_state": {"method": "r²SCAN", "program": "our DFT code", "energy_above_hull_meV_per_atom": 0, "magnetic_order": "none"}, "run_times": {"this_property": ["Our DFT code, r²SCAN single point with Bader charges (13 atoms, 400 k-points): 50 s on 4 vCPUs (AMD EPYC)."]}}